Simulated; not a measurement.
{"material": "Fm-3m NbC(100) on Fm-3m PbSe(100)", "family": "metals on semiconductors and insulators", "design": {"substrate": "PbSe", "film": "NbC", "fit": 1}, "method": "One abrupt interface between two stoichiometric slabs in vacuum, at 0 K, with the film strained to the substrate. Indices are on the axes of each space group's standard setting. Each crystal was relaxed beforehand in r²SCAN+rVV10 in VASP. The learned potential PET-MAD ranked its faces and endings, and with D3 chose the arrangement, and but for magnetic metals and some other magnets set the film's thinning and inner displacements and each slab's far face, which DFT holds as they are. r²SCAN+rVV10 in our DFT code (PAW, 480 eV, dipole correction) relaxed up to 6 Å on each side of the interface, and the same atoms of each slab alone, for up to three pairs of endings. The values are those of the pair with the highest work of separation less the cost of its two cuts, which is the potential's less what the bare slabs gain in DFT. Band edges are those of the unstrained bulk crystals in HSE06, plus any spin–orbit shift, lined up by the atoms' potentials in each slab's middle, and followed to the interface along any field there. The spin–orbit shifts of PbSe are HSE06's own, on that build. They're how far the whole zone's edges move, against the mean potential, when the coupling is turned on.", "check_against_measurements": {"summary": "The barriers were compared with published measurements on 249 pairs, whatever face was measured and with a pair's two barriers related by its measured gap, and were 0.45 eV off for electrons and 0.53 for holes (root mean square), with the largest misses on wide gaps. Their differences between two substrates under one metal beat predicting none, though for electrons only narrowly without the gaps of over 5 eV, but those between two metals on one substrate didn't: they were 0.44 eV off against 0.38, though 70% of those measured at 0.2 eV or more had the right sign. The works were compared with those of 62 pairs, mostly from liquid drops on ceramics or glass and then raised by 28% (the median by which the solid metals' calculated surface energies exceed their liquids' measured surface tensions), and were 0.76 J/m² too high on average, most of all on nitrides, SiC and diamond, and their differences were worse than predicting none (1.04 against 0.54 J/m²). The dipole is unchecked. Where two metals' barriers were calculated to differ by 0.65 eV or more, the measured difference was typically a third of that, so a ranking of metals is the calculation's, and may not hold in real contacts. The 25 electron barriers that were calculated at 0.6 eV or less, with 1.5 eV or more for holes, were 0.5 eV too low on average. About a fifth of the library was added after this comparison: most of its magnets, ordered alloys and semimetals, every crystal of over 24 atoms, and those with Pr, Nd or a noble gas. Eleven electron barriers with those metals, seven of them Cr's, were then 0.77 eV off, or 0.43 without Cr on BN, which was 2.2 eV too low. Three more were stopped unfinished.", "properties": {"electron barrier": {"bar": "missed, with an error in a change of substrate of 0.63 eV, against a bar of 0.40 and 1.31 for predicting no change", "least_change_taken_as_resolved": "0.65 eV"}, "hole barrier": {"bar": "missed, with an error in a change of substrate of 0.80 eV, against a bar of 0.40 and 1.71 for predicting no change", "least_change_taken_as_resolved": "0.8 eV"}}, "failed": {"a barrier's change between two metals on one substrate": "an error of 0.44 eV, against a bar of 0.40 and 0.38 for predicting no change", "work of separation": "an error in a change of 1.04 J/m², against a bar of 0.45 and 0.54 for predicting no change"}}, "known_limit": "Against measurements of liquid metals on crystals with a gap, this method's works of separation did worse than predicting no change. They are those of ideal, clean faces, and can be many times the measured ones, above all on diamond, SiC and nitrides. Our DFT code often warns that a k-mesh, which is shifted off Γ, lacks the crystal's symmetry. For 107 bulk crystals with that warning, the HSE06 gaps were within 0.1 eV of VASP's. Its effect on the slabs is untested.", "warnings": ["Nothing tests how far the two crystals would react in time, or whether this interface could be grown. Other faces, endings or oxygen contents can give very different values."], "caution": "Some of these results are doubtful; see the notes after them.", "substrate": {"formula": "PbSe", "space_group": "Fm-3m", "lattice_lengths_A": [6.145, 6.145, 6.145], "face": "(100)", "cells_in_the_ending": 1, "outer_planes_before_relaxing": "PbSe, PbSe at 3.1 Å", "on_the_relaxed_bare_face": "each element's outermost atom lies at a depth of 0.0 Å for Se and 0.0 Å for Pb", "hse06_gap_eV": 0.15, "r2scan_rvv10_gap_without_spin_orbit_coupling_eV": 0.57, "spin_orbit_coupling_included": true, "bare_ionisation_energy_eV": 4.46, "bare_electron_affinity_eV": 4.3}, "film": {"formula": "NbC", "space_group": "Fm-3m", "lattice_lengths_A": [4.475, 4.475, 4.475], "face": "(100)", "cells_in_the_ending": 1, "outer_planes_before_relaxing": "NbC, NbC at 2.2 Å", "on_the_relaxed_bare_face": "each element's outermost atom lies at a depth of 0.0 Å for C and 0.2 Å for Nb", "note": "The lattice lengths are the unstrained crystal's, and the bare levels the strained film's.", "bare_work_function_eV": 3.67}, "fit": "2 cells of NbC(100) on 1 of PbSe(100), with [010] along [011], in 18.9 Å² and 40 atoms; the film is strained by −2.9% and −2.9% in the plane and +0.8% along its normal", "values": {"electron_barrier_eV": null, "hole_barrier_eV": null, "work_of_separation_J_per_m2": 0.93, "shortest_distance_across_A": 2.92, "interface_dipole_eV": null}, "standard_errors": {"electron_barrier_eV": null, "hole_barrier_eV": null, "interface_dipole_eV": null}, "definitions": {"electron_barrier_eV": "The substrate's conduction edge less the Fermi level.", "hole_barrier_eV": "The Fermi level less the substrate's valence edge.", "work_of_separation_J_per_m2": "The energy to part the interface into two relaxed slabs, with the film still strained.", "shortest_distance_across_A": "The shortest distance between an atom of the substrate and one of the film.", "interface_dipole_eV": "How far joining raises the film's levels against the substrate's, from where a common vacuum level puts them.", "standard_errors": "Rough allowances for tied endings, a field in a slab, charge in r²SCAN's bands or a semimetal's gap on the k-mesh. They aren't statistical, and leave out the method's own error."}, "search": ["the learned potential PET-MAD, with D3's dispersion, relaxed 32 placings, and has a work of separation of 0.96 J/m² for this one", "PbSe ends, before relaxing and in one cell of its face, in PbSe, PbSe at 3.1 Å", "NbC ends, before relaxing and in one cell of its face, in NbC, NbC at 2.2 Å"], "other_endings": [], "bonding": "shortest distance across 2.92 Å (Nb–Se, the film's atom first); contacts within 1.17 times their covalent radii and 0.7 Å of both atoms' shortest: Nb–Se 5.3 per nm² at 2.92 Å, Nb–Pb 5.3 per nm² at 3.10 Å", "structure": {"cell_A": [[4.345, 0.0, 0.0], [0.0, 4.345, 0.0], [0.0, 0.0, 50.4]], "symbols": "Pb Se Pb Se Pb Se Pb Se Pb Se Pb Se Pb Se Pb Se Nb C Nb C Nb C Nb C Nb C Nb C Nb C Nb C Nb C Nb C Nb C Nb C", "substrate_atoms": 16, "positions_from_the_learned_potential_A": [[2.17, 2.17, 7.36], [4.34, 4.34, 7.34], [4.34, 4.34, 10.24], [2.17, 2.17, 10.24], [2.17, 2.17, 13.45], [0.0, 0.0, 13.45], [0.0, 0.0, 16.52], [2.17, 2.17, 16.52], [2.17, 2.17, 19.59], [0.0, 0.0, 19.59], [0.0, 0.0, 22.66], [2.17, 2.17, 22.66], [2.17, 2.19, 25.75], [0.01, 0.02, 25.8], [0.0, 4.2, 28.75], [2.17, 2.22, 28.75], [0.01, 2.39, 42.82], [0.01, 0.22, 43.06], [0.0, 0.21, 40.66], [0.0, 2.39, 40.72], [0.01, 2.39, 38.45], [0.01, 0.21, 38.45], [0.0, 0.21, 36.15], [0.0, 2.39, 36.21], [0.0, 2.39, 33.94], [0.0, 0.21, 33.93], [0.0, 0.22, 31.83], [0.0, 2.39, 31.57], [2.18, 0.22, 42.82], [2.18, 2.39, 43.06], [2.18, 2.39, 40.66], [2.18, 0.21, 40.72], [2.18, 0.21, 38.45], [2.18, 2.39, 38.45], [2.18, 2.39, 36.11], [2.17, 0.22, 36.21], [2.18, 0.21, 33.94], [2.17, 2.39, 33.88], [2.17, 2.39, 31.71], [2.17, 0.21, 31.58]], "relaxed_positions_A": [[2.17, 2.17, 7.36], [4.34, 4.34, 7.34], [4.34, 4.34, 10.24], [2.17, 2.17, 10.24], [2.17, 2.17, 13.45], [0.0, 0.0, 13.45], [0.0, 0.0, 16.52], [2.17, 2.17, 16.52], [2.17, 2.17, 19.59], [0.0, 0.0, 19.59], [0.0, 0.0, 22.66], [2.17, 2.17, 22.66], [2.17, 2.19, 25.72], [0.0, 0.04, 25.75], [0.0, 4.27, 28.72], [2.17, 2.26, 28.77], [0.0, 2.35, 42.84], [0.0, 0.18, 43.09], [-0.0, 0.18, 40.68], [-0.0, 2.35, 40.75], [0.0, 2.35, 38.47], [0.0, 0.18, 38.47], [-0.0, 0.17, 36.14], [0.0, 2.35, 36.22], [0.0, 2.35, 33.94], [0.0, 0.17, 33.9], [0.0, 0.18, 31.81], [0.0, 2.35, 31.61], [2.17, 0.18, 42.84], [2.17, 2.35, 43.09], [2.17, 2.35, 40.68], [2.17, 0.18, 40.75], [2.17, 0.18, 38.47], [2.17, 2.35, 38.47], [2.17, 2.35, 36.14], [2.17, 0.18, 36.22], [2.17, 0.17, 33.94], [2.17, 2.35, 33.89], [2.17, 2.34, 31.69], [2.17, 0.17, 31.61]], "largest_force_eV_per_A": 0.041}, "notes_on_the_results": {"warnings": ["Spin–orbit coupling may close or invert PbSe's gap, so its edges may be out by a few tenths of an eV.", "The Fermi level has reached r²SCAN's own conduction band, whose carriers hold it back, so the barriers are less sure. The edges are read just behind the relaxed atoms.", "The comparison with measurements had no search of the whole zone, and took every spin–orbit shift from r²SCAN, so it doesn't test how the edges of PbSe are found here."], "why_null": "Values of electron_barrier_eV, hole_barrier_eV and interface_dipole_eV that aren't known to be sound are left out."}, "run_times": ["structure search with the learned potential PET-MAD and D3 (40 atoms): 79 s on 16 vCPUs (AMD EPYC).", "r²SCAN+rVV10 potentials and edges of a bulk crystal in our DFT code (2 atoms): 4 s on 16 vCPUs (AMD EPYC).", "HSE06 band edges of a bulk crystal in our DFT code (2 atoms): 6 s on 16 vCPUs (AMD EPYC).", "r²SCAN+rVV10 relaxation of a slab in our DFT code, 3 runs (16 to 40 atoms): 42 to 184 s each on 16 vCPUs (Intel Xeon).", "r²SCAN+rVV10 single point of a slab in our DFT code, 3 runs (16 to 40 atoms): 17 to 205 s each on 16 vCPUs (AMD EPYC, Intel Xeon).", "HSE06 band edges of PbSe, at listed points and over the zone, in our DFT code (2 atoms): 9 s on 16 vCPUs (Intel Xeon).", "HSE06 band edges of PbSe over the zone, without and with spin–orbit coupling, each started from r²SCAN, in our DFT code (2 atoms): 41 s on 16 vCPUs (Intel Xeon)."]}